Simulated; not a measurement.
{"formula": "Cu3VSeS3", "space_group": "R3m", "property": "quasiparticle band gap", "method": {"name": "G₀W₀ from r²SCAN with the DFT code's correction for the incomplete basis, without phonons or spin–orbit coupling, but for the values that name the coupling", "program": "The DFT code, with the basis correction from", "known_error": "In our tests on 40 compounds of Cu, G₀W₀ from r²SCAN with the basis correction and the self-energy's diagonal alone missed 26 measured band gaps by 0.3 eV on average (by 14% in the median) and by 0.8 at worst, and was too wide in 6 and too narrow in 20. It lay from 0.19 eV below to 0.78 eV above the 14 measured optical gaps, which excitons can lower, and differed from them by 7% in the median. Spin–orbit coupling was included in those tests."}, "notes": ["For the gap with spin–orbit coupling, each band edge is moved as the coupling moves it in r²SCAN.", "Coordinates of k are in the reciprocal axes of the conventional cell."], "values": {"band_gap_eV": 1.85, "gap_type": "indirect", "valence_top_at": "zone-boundary point k = (0, 1, 0.5)", "conduction_bottom_at": "zone-boundary point k = (0.5, 0, 0.5)", "least_direct_gap_eV": 2.19, "least_direct_gap_at": "near k = (0.37, 0.63, 0.13)", "numerical_error_eV": 0.25, "quasiparticle_weight_at_valence_top": 0.71, "quasiparticle_weight_at_conduction_bottom": 0.69, "gap_between_the_same_states_in_r²SCAN_eV": 1.11, "gap_between_the_same_states_with_bare_exchange_eV": null, "band_gap_with_spin_orbit_eV": 1.83, "least_direct_gap_with_spin_orbit_eV": 2.19}, "structure": {"cell": {"a": 7.747, "c": 9.223}, "sites": [["Cu", "9b", 0.1639, 0.8361, 0], ["V", "3a", 0, 0, 0.169], ["Se", "3a", 0, 0, 0.4227], ["S", "9b", 0.1788, 0.8212, 0.7544]], "relaxed_in": "r²SCAN", "starting_structure": "a guess, made by putting other elements into another crystal's structure, and relaxing or resizing it with learned potentials"}, "ground_state": {"method": "r²SCAN", "program": "dft", "energy_above_hull_meV_per_atom": 0, "band_gap_eV": 1.11, "magnetic_order": "none"}, "notes_on_the_results": {"notes": ["On 80 k-points, with the screening and the empty bands cut off at 100 eV, G₀W₀'s gap is an unconverged 1.97 eV between the final edge states. Extrapolating the mesh, from 32 and 80 points, changes that by −0.01 eV. The DFT code's own correction for the incomplete basis, taken from two further runs on that finer mesh, one without it and one with it and with the program's own choice of bands and screening cutoff, changes it by −0.11 eV. An edge lies between the mesh's points, where the correction is interpolated. The numerical error is about ±0.25 eV, mostly from the basis. The basis's share of that error isn't measured for this crystal, but is taken as 40% of the correction, and at least 0.25 eV.", "An edge lies at a k-point that only the coarser mesh has, so the gap with bare exchange isn't given.", "The compact d levels of Cu and V converge very slowly with the basis in GW, so where they form a band edge, the gap rests on the DFT code's correction for that basis, and may be off by a few tenths of an eV. Its accuracy isn't established for V, where the error may be larger.", "Spin–orbit coupling changes r²SCAN's gap by under 0.02 eV.", "As is usual, this G₀W₀ takes only the self-energy's diagonal, and linearises the quasiparticle equation. The weights Z are from the runs without the basis correction.", "The DFT code gives the quasiparticle levels and their correction for the basis, and our own scripts extrapolate them in k-points and interpolate them onto a denser mesh of k-points."]}, "run_times": {"this_property": ["G₀W₀@r²SCAN quasiparticle energies with their ground state (8 atoms, 32 k-points, 415 bands, 100 eV screening cutoff): 38 s on 4 vCPUs (Intel Xeon).", "G₀W₀@r²SCAN quasiparticle energies with their ground state (8 atoms, 80 k-points, 415 bands, 100 eV screening cutoff): 45 s on 16 vCPUs (Intel Xeon).", "r²SCAN single point with band energies (8 atoms, 54 k-points, bands at 10 k-points): 12 s on 4 vCPUs (Intel Xeon).", "G₀W₀@r²SCAN quasiparticle energies without the basis correction, with their ground state (8 atoms, 80 k-points, 415 bands, 100 eV screening cutoff): 66 s on 4 vCPUs (Intel Xeon).", "G₀W₀@r²SCAN quasiparticle energies with the basis correction, with their ground state (8 atoms, 80 k-points, 277 bands, 100 eV screening cutoff): 66 s on 4 vCPUs (Intel Xeon).", "r²SCAN+SOC single point with band energies (8 atoms, 54 k-points, with a search for the band edges over many further k-points): 6 s on 16 vCPUs (AMD EPYC).", "Together these used 26 vCPU-minutes."]}}